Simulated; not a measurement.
{"material": "P3₂21 SiO₂(01-11) on Pnma GeS(100)", "family": "junctions of semiconductors and insulators", "design": {"substrate": "GeS", "film": "SiO2", "fit": 1}, "method": "One abrupt interface between two stoichiometric slabs in vacuum, at 0 K, with the film strained to the substrate. Indices are on the axes of each space group's standard setting. Each crystal was relaxed beforehand in r²SCAN+rVV10 in VASP. The learned potential PET-MAD ranked its faces and endings, and with D3 chose the arrangement, and but for magnetic metals and some other magnets set the film's thinning and inner displacements and each slab's far face, which DFT holds as they are. r²SCAN+rVV10 in our DFT code (PAW, 480 eV, dipole correction) relaxed up to 6 Å on each side of the interface, and the same atoms of each slab alone, for up to three pairs of endings. The values are those of the pair with the highest work of separation less the cost of its two cuts, which is the potential's less what the bare slabs gain in DFT. That pair's bare film is then compared, by its shape, with a table, made once beforehand, of the substrates that this library's calculations relaxed for the same cut of its face. Here the most like of them lies clearly above the lowest in a cell that tiles this one, of those with no more paired anions. So the film is also started from that lowest slab, strained to fit, and relaxed and run in the same way as the search's. It ends 0.94 J/m² lower, so the work of separation, the film's bare levels and the dipole are that film's. The field that carries the film's band edges to the interface in the joined cell is still fitted with the search's own film. Band edges are those of the unstrained bulk crystals in HSE06, plus any spin–orbit shift, lined up by the atoms' potentials in each slab's middle, and followed to the interface along any field there. The spin–orbit shifts of GeS are from r²SCAN in VASP.", "check_against_measurements": {"summary": "The valence offsets were compared with published measurements on 103 pairs, whatever face was measured, and the conduction offsets on 40, many of them derived from measured gaps. They were 0.91 and 0.93 eV off (root mean square). Half of the valence offsets were within 0.38 eV, but 19 missed by over 1 eV, and the worst by 3.9 eV. Sorted afterwards, those with a face that is said to be made neutral by a partly filled plane, or with a warning of a field, did no better than predicting no change, and those with a gap of over 6 eV were about 1.2 eV off. The work and the dipole are unchecked. About a fifth of the library was added after this comparison: most of its magnets, ordered alloys and semimetals, every crystal of over 24 atoms, and those with Pr, Nd or a noble gas.", "properties": {"valence offset": {"bar": "missed, with a mean error in a change of 0.92 eV, against a bar of 0.35 and 1.76 for predicting no change", "least_change_taken_as_resolved": "0.95 eV"}, "conduction offset": {"bar": "missed, with a mean error in a change of 0.70 eV, against a bar of 0.35 and 1.42 for predicting no change", "least_change_taken_as_resolved": "0.95 eV"}}}, "warnings": ["Nothing tests how far the two crystals would react in time, or whether this interface could be grown. Other faces, endings or oxygen contents can give very different values."], "caution": "Some of these results are doubtful; see the notes after them.", "substrate": {"formula": "GeS", "space_group": "Pnma", "lattice_lengths_A": [10.519, 3.602, 4.409], "face": "(100)", "cells_in_the_ending": 1, "outer_planes_before_relaxing": "GeS, GeS at 2.5 Å", "on_the_relaxed_bare_face": "each element's outermost atom lies at a depth of 0.0 Å for Ge and 0.3 Å for S", "hse06_gap_eV": 1.69, "r2scan_rvv10_gap_without_spin_orbit_coupling_eV": 1.3, "spin_orbit_coupling_included": true, "bare_ionisation_energy_eV": 5.16, "bare_electron_affinity_eV": 3.47}, "film": {"formula": "SiO2", "space_group": "P3_221", "lattice_lengths_A": [4.874, 4.874, 5.383], "face": "(01-11)", "cells_in_the_ending": 1, "outer_planes_before_relaxing": "O, SiO at 0.9 Å, SiO₂ at 1.3 Å, SiO at 1.7 Å", "on_the_relaxed_bare_face": "each element's outermost atom lies at a depth of 0.0 Å for O and 1.0 Å for Si", "note": "The lattice lengths are the unstrained crystal's, and the bare levels the strained film's.", "hse06_gap_eV": 7.86, "r2scan_rvv10_gap_without_spin_orbit_coupling_eV": 6.59, "spin_orbit_coupling_included": false, "bare_ionisation_energy_eV": 9.3, "bare_electron_affinity_eV": 1.43}, "fit": "2 cells of SiO₂(01-11) on 4 of GeS(100), with [11-2-3] along [010], in 63.5 Å² and 188 atoms; the film is strained by +0.1% and −4.9% in the plane and +0.9% along its normal", "values": {"valence_offset_eV": null, "conduction_offset_eV": null, "work_of_separation_J_per_m2": 0.43, "shortest_distance_across_A": 1.82, "interface_dipole_eV": null, "alignment": null}, "standard_errors": {}, "definitions": {"valence_offset_eV": "The film's valence edge less the substrate's.", "conduction_offset_eV": "The film's conduction edge less the substrate's.", "work_of_separation_J_per_m2": "The energy to part the interface into two relaxed slabs, with the film still strained.", "shortest_distance_across_A": "The shortest distance between an atom of the substrate and one of the film.", "interface_dipole_eV": "How far joining raises the film's levels against the substrate's, from where a common vacuum level puts them."}, "search": ["the learned potential PET-MAD, with D3's dispersion, relaxed 32 placings, and has a work of separation of 1.36 J/m² for this one, against its own bare slabs", "GeS ends, before relaxing and in one cell of its face, in GeS, GeS at 2.5 Å", "SiO₂ ends, before relaxing and in one cell of its face, in O, SiO at 0.9 Å, SiO₂ at 1.3 Å, SiO at 1.7 Å", "SiO₂ is chiral, and the search may have laid it in either hand"], "other_endings": [], "bonding": "shortest distance across 1.82 Å (O–Ge, the film's atom first); contacts within 1.17 times their covalent radii and 0.7 Å of both atoms' shortest: O–Ge 3.1 per nm² at 1.82–1.83 Å, Si–S 3.1 per nm² at 2.15–2.16 Å", "structure": {"cell_A": [[-7.204, 0.0, 0.0], [-3.602, -8.819, 0.0], [0.0, 0.0, 60.48]], "symbols": "Ge S S Ge Ge S S Ge Ge S S Ge Ge S S Ge Ge S S Ge Ge S S Ge Ge S S Ge Ge S S Ge Ge S S Ge Ge S S Ge Ge S S Ge Ge S S Ge Ge S S Ge Ge S S Ge Ge S S Ge Ge S S Ge Ge S S Ge Ge S S Ge Ge S S Ge Ge S S Ge O Si O O Si O O Si O O Si O O Si O O Si O O Si O O Si O O Si O O Si O O Si O O Si O O Si O O Si O O Si O O Si O O Si O O Si O O Si O O Si O O Si O O Si O O Si O O Si O O Si O O Si O O Si O O Si O O Si O O Si O O Si O O Si O O Si O O Si O O Si O O Si O", "substrate_atoms": 80, "positions_from_the_learned_potential_A": [[-4.5, -1.76, 7.61], [-6.3, -0.16, 7.92], [-4.5, -2.35, 9.95], [-6.3, -3.95, 10.25], [-4.5, -0.58, 12.97], [-6.3, -2.17, 13.27], [-4.5, -4.38, 15.34], [-6.3, -2.78, 15.63], [-4.5, -1.63, 18.23], [-6.3, -0.03, 18.53], [-4.5, -2.24, 20.6], [-6.3, -3.83, 20.89], [-4.5, -0.58, 23.49], [-6.3, -2.17, 23.79], [-4.5, -4.38, 25.86], [-6.3, -2.78, 26.15], [-4.58, -1.23, 28.36], [-9.95, -8.81, 29.0], [-4.33, -2.06, 32.23], [-6.3, -3.76, 31.91], [-0.9, -1.76, 7.61], [-2.7, -0.16, 7.92], [-8.1, -2.35, 9.95], [-2.7, -3.95, 10.25], [-0.9, -0.58, 12.97], [-2.7, -2.17, 13.27], [-8.1, -4.38, 15.34], [-2.7, -2.78, 15.63], [-0.9, -1.63, 18.23], [-2.7, -0.03, 18.53], [-8.1, -2.24, 20.6], [-2.7, -3.83, 20.89], [-0.9, -0.58, 23.49], [-2.7, -2.17, 23.79], [-8.1, -4.38, 25.86], [-2.7, -2.78, 26.15], [-0.94, -1.57, 28.92], [-6.3, -8.62, 29.14], [-0.94, -2.06, 31.26], [-2.54, -3.77, 31.66], [-4.5, -6.17, 7.61], [-6.3, -4.57, 7.92], [-4.5, -6.76, 9.95], [-6.3, -8.36, 10.25], [-4.5, -4.99, 12.97], [-6.3, -6.58, 13.27], [-4.5, -8.79, 15.34], [-6.3, -7.19, 15.63], [-4.5, -6.03, 18.23], [-6.3, -4.44, 18.53], [-4.5, -6.64, 20.6], [-6.3, -8.24, 20.89], [-4.5, -4.99, 23.49], [-6.3, -6.58, 23.79], [-4.5, -8.79, 25.86], [-6.3, -7.19, 26.15], [-4.65, -5.67, 28.36], [-6.42, -4.36, 28.88], [-4.77, -6.4, 32.22], [-6.53, -8.15, 31.55], [-8.11, -6.17, 7.61], [-2.7, -4.57, 7.92], [-8.1, -6.76, 9.95], [-9.9, -8.36, 10.25], [-8.1, -4.99, 12.97], [-2.7, -6.58, 13.27], [-8.1, -8.79, 15.34], [-9.91, -7.19, 15.63], [-8.1, -6.03, 18.23], [-2.7, -4.44, 18.53], [-8.1, -6.64, 20.6], [-9.91, -8.24, 20.89], [-8.1, -4.99, 23.49], [-2.7, -6.58, 23.79], [-8.1, -8.79, 25.86], [-9.91, -7.19, 26.15], [-8.26, -5.92, 28.89], [-2.88, -4.25, 29.22], [-8.19, -6.43, 31.22], [-9.91, -8.13, 32.07], [-6.09, -1.58, 52.87], [-1.81, -2.93, 51.41], [-3.82, -0.32, 51.92], [-3.3, -3.32, 51.72], [-5.35, -0.92, 51.72], [-1.5, -1.41, 51.38], [-7.88, -3.92, 51.09], [-2.47, -0.11, 51.14], [-5.26, -1.76, 50.28], [-6.18, -8.82, 49.54], [-5.65, -1.49, 48.75], [-2.27, -3.16, 48.59], [-7.22, -1.82, 48.44], [-3.79, -3.68, 48.24], [-8.97, -8.8, 48.27], [-4.7, -2.43, 47.83], [-8.01, -3.1, 47.85], [-2.05, -0.28, 46.99], [-8.17, -3.08, 46.25], [-2.36, -0.11, 45.41], [-6.16, -1.81, 45.18], [-3.9, -0.44, 45.07], [-7.65, -2.34, 44.92], [-3.84, -3.02, 44.92], [-1.39, -1.08, 44.58], [-4.7, -1.73, 44.5], [-7.75, -3.32, 43.64], [-4.87, -1.71, 42.9], [-8.06, -3.15, 42.06], [-2.85, -0.44, 41.83], [-2.4, -3.49, 41.72], [-4.35, -0.98, 41.56], [-7.74, -1.66, 41.57], [-7.09, -4.12, 41.23], [-1.4, -0.36, 41.15], [-4.45, -1.96, 40.29], [-1.57, -0.35, 39.55], [-4.8, -1.76, 38.72], [-8.6, -3.41, 38.52], [-6.35, -2.09, 38.37], [-2.87, -3.98, 38.24], [-4.5, -0.25, 38.25], [-3.85, -2.74, 37.88], [-7.14, -3.39, 37.84], [-1.37, -0.67, 36.93], [-7.31, -3.42, 36.24], [-1.57, -0.48, 35.33], [-5.37, -2.06, 35.11], [-3.11, -0.71, 34.84], [-6.84, -2.72, 34.87], [-3.04, -3.28, 34.78], [-0.63, -1.49, 34.53], [-3.95, -2.0, 34.37], [-6.86, -3.75, 33.65], [-7.89, -5.99, 52.87], [-3.61, -7.34, 51.41], [-5.62, -4.73, 51.92], [-5.1, -7.73, 51.72], [-7.15, -5.33, 51.72], [-3.3, -5.82, 51.38], [-9.68, -8.33, 51.09], [-4.27, -4.52, 51.14], [-7.06, -6.17, 50.28], [-4.38, -4.41, 49.54], [-7.45, -5.9, 48.75], [-4.08, -7.57, 48.59], [-9.02, -6.23, 48.44], [-5.59, -8.09, 48.24], [-7.17, -4.4, 48.27], [-6.5, -6.84, 47.83], [-9.82, -7.5, 47.85], [-3.85, -4.69, 46.99], [-9.97, -7.49, 46.25], [-4.16, -4.52, 45.41], [-7.96, -6.22, 45.18], [-5.71, -4.85, 45.07], [-9.45, -6.75, 44.92], [-5.64, -7.43, 44.92], [-3.19, -5.49, 44.58], [-6.5, -6.14, 44.5], [-9.56, -7.73, 43.64], [-6.67, -6.12, 42.9], [-9.86, -7.56, 42.06], [-4.66, -4.85, 41.83], [-4.21, -7.9, 41.72], [-6.15, -5.39, 41.56], [-9.54, -6.07, 41.57], [-8.89, -8.53, 41.23], [-3.2, -4.77, 41.15], [-6.25, -6.37, 40.29], [-3.37, -4.76, 39.55], [-6.63, -6.18, 38.73], [-3.25, -7.88, 38.21], [-8.21, -6.48, 38.49], [-4.76, -8.45, 38.16], [-6.29, -4.69, 38.25], [-5.74, -7.2, 37.86], [-8.91, -7.76, 37.78], [-2.92, -4.92, 36.92], [-8.74, -7.62, 36.19], [-3.24, -4.78, 35.35], [-6.98, -6.57, 34.45], [-4.77, -5.21, 35.05], [-8.52, -7.03, 34.72], [-4.72, -7.81, 34.92], [-9.43, -5.7, 34.53], [-5.4, -6.49, 34.28], [-8.99, -8.12, 33.64]], "relaxed_positions_A": [[-4.5, -1.76, 7.61], [-6.3, -0.16, 7.92], [-4.5, -2.35, 9.95], [-6.3, -3.95, 10.25], [-4.5, -0.58, 12.97], [-6.3, -2.17, 13.27], [-4.5, -4.38, 15.34], [-6.3, -2.78, 15.63], [-4.5, -1.63, 18.23], [-6.3, -0.03, 18.53], [-4.5, -2.24, 20.6], [-6.3, -3.83, 20.89], [-4.5, -0.58, 23.49], [-6.3, -2.17, 23.79], [-4.5, -4.38, 25.86], [-6.3, -2.78, 26.15], [-4.55, -1.2, 28.31], [-9.93, -8.79, 28.98], [-4.34, -2.08, 32.2], [-6.32, -3.78, 31.88], [-0.9, -1.76, 7.61], [-2.7, -0.16, 7.92], [-8.1, -2.35, 9.95], [-2.7, -3.95, 10.25], [-0.9, -0.58, 12.97], [-2.7, -2.17, 13.27], [-8.1, -4.38, 15.34], [-2.7, -2.78, 15.63], [-0.9, -1.63, 18.23], [-2.7, -0.03, 18.53], [-8.1, -2.24, 20.6], [-2.7, -3.83, 20.89], [-0.9, -0.58, 23.49], [-2.7, -2.17, 23.79], [-8.1, -4.38, 25.86], [-2.7, -2.78, 26.15], [-0.91, -1.58, 28.87], [-6.27, -8.63, 29.12], [-0.92, -2.08, 31.21], [-2.54, -3.79, 31.62], [-4.5, -6.17, 7.61], [-6.3, -4.57, 7.92], [-4.5, -6.76, 9.95], [-6.3, -8.36, 10.25], [-4.5, -4.99, 12.97], [-6.3, -6.58, 13.27], [-4.5, -8.79, 15.34], [-6.3, -7.19, 15.63], [-4.5, -6.03, 18.23], [-6.3, -4.44, 18.53], [-4.5, -6.64, 20.6], [-6.3, -8.24, 20.89], [-4.5, -4.99, 23.49], [-6.3, -6.58, 23.79], [-4.5, -8.79, 25.86], [-6.3, -7.19, 26.15], [-4.66, -5.68, 28.34], [-6.41, -4.35, 28.88], [-4.75, -6.41, 32.19], [-6.52, -8.16, 31.52], [-8.11, -6.17, 7.61], [-2.7, -4.57, 7.92], [-8.1, -6.76, 9.95], [-9.9, -8.36, 10.25], [-8.1, -4.99, 12.97], [-2.7, -6.58, 13.27], [-8.1, -8.79, 15.34], [-9.91, -7.19, 15.63], [-8.1, -6.03, 18.23], [-2.7, -4.44, 18.53], [-8.1, -6.64, 20.6], [-9.91, -8.24, 20.89], [-8.1, -4.99, 23.49], [-2.7, -6.58, 23.79], [-8.1, -8.79, 25.86], [-9.91, -7.19, 26.15], [-8.27, -5.91, 28.85], [-2.89, -4.27, 29.2], [-8.19, -6.47, 31.19], [-9.89, -8.16, 32.03], [-6.09, -1.57, 52.84], [-1.8, -2.93, 51.38], [-3.82, -0.31, 51.88], [-3.3, -3.31, 51.68], [-5.34, -0.92, 51.68], [-1.49, -1.41, 51.34], [-7.88, -3.92, 51.06], [-2.47, -0.1, 51.11], [-5.26, -1.75, 50.24], [-6.18, -8.81, 49.51], [-5.65, -1.49, 48.71], [-2.27, -3.16, 48.56], [-7.22, -1.81, 48.41], [-3.79, -3.68, 48.2], [-8.97, -8.8, 48.23], [-4.7, -2.42, 47.8], [-8.01, -3.09, 47.82], [-2.05, -0.27, 46.95], [-8.17, -3.07, 46.22], [-2.36, -0.1, 45.37], [-6.15, -1.8, 45.15], [-3.9, -0.44, 45.04], [-7.65, -2.34, 44.88], [-3.84, -3.02, 44.88], [-1.39, -1.07, 44.55], [-4.7, -1.72, 44.47], [-7.75, -3.32, 43.6], [-4.87, -1.71, 42.86], [-8.06, -3.14, 42.02], [-2.85, -0.44, 41.8], [-2.4, -3.48, 41.69], [-4.35, -0.97, 41.53], [-7.74, -1.65, 41.53], [-7.09, -4.12, 41.2], [-1.4, -0.36, 41.12], [-4.45, -1.95, 40.25], [-1.57, -0.34, 39.51], [-4.8, -1.75, 38.68], [-8.6, -3.41, 38.49], [-6.35, -2.08, 38.35], [-2.87, -3.97, 38.19], [-4.5, -0.24, 38.23], [-3.85, -2.74, 37.84], [-7.14, -3.38, 37.81], [-1.38, -0.68, 36.9], [-7.32, -3.41, 36.21], [-1.58, -0.49, 35.3], [-5.37, -2.07, 35.09], [-3.12, -0.72, 34.81], [-6.85, -2.72, 34.83], [-3.05, -3.28, 34.76], [-0.64, -1.5, 34.49], [-3.96, -2.01, 34.33], [-6.87, -3.76, 33.62], [-7.89, -5.98, 52.84], [-3.61, -7.34, 51.38], [-5.62, -4.72, 51.88], [-5.1, -7.72, 51.68], [-7.15, -5.33, 51.68], [-3.3, -5.82, 51.34], [-9.68, -8.33, 51.06], [-4.27, -4.51, 51.11], [-7.06, -6.16, 50.24], [-4.38, -4.4, 49.51], [-7.45, -5.9, 48.71], [-4.07, -7.57, 48.56], [-9.02, -6.22, 48.41], [-5.59, -8.09, 48.2], [-7.17, -4.39, 48.23], [-6.5, -6.83, 47.8], [-9.81, -7.5, 47.82], [-3.85, -4.68, 46.95], [-9.97, -7.48, 46.22], [-4.16, -4.51, 45.37], [-7.96, -6.21, 45.15], [-5.7, -4.85, 45.04], [-9.45, -6.75, 44.88], [-5.64, -7.43, 44.88], [-3.19, -5.48, 44.55], [-6.5, -6.13, 44.47], [-9.55, -7.73, 43.6], [-6.67, -6.12, 42.86], [-9.86, -7.55, 42.02], [-4.65, -4.85, 41.8], [-4.2, -7.89, 41.69], [-6.15, -5.38, 41.53], [-9.54, -6.06, 41.53], [-8.89, -8.53, 41.2], [-3.2, -4.77, 41.12], [-6.25, -6.36, 40.25], [-3.37, -4.75, 39.51], [-6.63, -6.18, 38.7], [-3.25, -7.88, 38.17], [-8.21, -6.48, 38.47], [-4.76, -8.45, 38.12], [-6.29, -4.68, 38.24], [-5.74, -7.2, 37.83], [-8.91, -7.75, 37.74], [-2.92, -4.92, 36.89], [-8.72, -7.62, 36.16], [-3.24, -4.79, 35.31], [-6.98, -6.59, 34.41], [-4.77, -5.22, 35.03], [-8.52, -7.04, 34.67], [-4.73, -7.81, 34.91], [-9.42, -5.71, 34.5], [-5.39, -6.5, 34.24], [-9.01, -8.14, 33.62]], "largest_force_eV_per_A": 0.062}, "notes_on_the_results": {"warnings": ["Alone, the slab of SiO₂ has states deep in its gap, as a face that isn't fully reconstructed does. Its bare levels, the dipole and the work may therefore be far from a real surface's, and so may the line-up where the crystals hardly bond.", "Alone, the slab of SiO₂ has rearranged, moving an atom of O by 2.0 Å. Its bare levels are that slab's, and the work is measured against it.", "The joined cell is the search's own, and wasn't started again from the lower bare film, so it may not be the lowest. A lower one would have a higher work, and could have another line-up and dipole.", "The comparison with measurements had each search's own bare slabs and joined cell, so it doesn't test a work that is found this way."], "why_null": "Values of valence_offset_eV, conduction_offset_eV, interface_dipole_eV and alignment that aren't known to be sound are left out."}, "run_times": ["structure search with the learned potential PET-MAD and D3 (188 atoms): 698 s on 16 vCPUs (AMD EPYC).", "r²SCAN+rVV10 potentials and edges of a bulk crystal in our DFT code, 2 runs (8 to 9 atoms): 6 to 8 s each on 16 vCPUs (AMD EPYC, Intel Xeon).", "HSE06 band edges of a bulk crystal in our DFT code, 2 runs (8 to 9 atoms): 6 to 16 s each on 16 vCPUs (AMD EPYC).", "r²SCAN+rVV10 relaxation of a slab in our DFT code, 3 runs (80 to 188 atoms): 55 to 839 s each on 16 vCPUs (AMD EPYC).", "r²SCAN+rVV10 single point of a slab in our DFT code, 3 runs (80 to 188 atoms): 139 to 330 s each on 16 vCPUs (AMD EPYC, Intel Xeon).", "r²SCAN+rVV10 relaxation of the film that starts from the table's slab in our DFT code (108 atoms): 154 s on 16 vCPUs (Intel Xeon).", "r²SCAN+rVV10 single point of the film that starts from the table's slab in our DFT code (108 atoms): 153 s on 16 vCPUs (Intel Xeon).", "HSE06 band edges of GeS, at listed points and over the zone, in our DFT code (8 atoms): 12 s on 16 vCPUs (AMD EPYC).", "HSE06 band edges of SiO₂, at listed points and over the zone, in our DFT code (9 atoms): 8 s on 16 vCPUs (AMD EPYC)."]}